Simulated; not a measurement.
{"property": "wetting of a surface by a metal: the energies of its first pseudomorphic layers", "metal": "Nb", "substrate": "Au(100)", "series": ["Whole layers on Au(100), by the metal", "Whole layers of Nb, by the substrate"], "slab": "The slab was cut from the bulk crystal, and its lowest 2 atoms are held. Its cell has 9 atoms.", "method": "Plane-wave PAW DFT, with a dipole correction, a 17×17 k-mesh and 0.15 eV of Gaussian smearing, from which the energies are extrapolated to none. r²SCAN+rVV10 (cutoff 450 eV) chose the structures. PBEsol (420 eV), rev-vdW-DF2 (420 eV) and RPBE (420 eV) relaxed those again wherever they give a value, with no wider search. Each of these has its own lattice constant. In the DFT code each final energy had a search for lower electronic states with collinear spins, which doesn't try every magnetic order. There is no spin–orbit, zero-point or thermal term, and no vibrations were calculated. The free atom is in each method's lowest state, which needn't be the real atom's.", "search": "Each layer has one atom in the face's smallest cell. It was relaxed from each deep hollow of the best stack so far. Each method then relaxed the best again from a shifted start with no symmetry, while the other places may be saddles. The buried layer began as the first, with its atom and the substrate's top one swapped. The face's smallest cell allows nothing with a longer period, such as a slightly denser or looser layer, a dislocation, a ripple, or an alloy or antiferromagnetic order within a layer, any of which could lie lower. The clean face is unreconstructed too, which favours wetting where the real one reconstructs.", "definitions": "A layer's energy is the best stack's with it less the best without it, for each atom, over the unstrained bulk metal. If the first is negative, a whole layer is lower than large islands on this bare surface, so the metal wets it in equilibrium. If it's positive, this pseudomorphic layer alone doesn't wet.", "known_errors": "This method missed our own mark against measurements. In r²SCAN+rVV10 the first layer's sign gave the observed growth in 29 of 35 pairs, and wrongly said 'wets' in 1 and 'does not wet' in 5, while guessing that metals alone are wetted gets 29. Most of the latter misses are cobalt's. Real growth needn't be in equilibrium, and no nitride or carbide was among those pairs. On twelve of their own faces, metals' layers, which should be zero, were within 0.04 eV of it (about 1% of their cohesive energies). The smallest cell can hold a layer that isn't stable. Growing a stack layer by layer can miss a lower one. ", "doubts": ["Some of these results are doubtful; see the notes after them."], "layers'_energies_over_the_bulk_metal_eV": {"layer 1": {"r²SCAN+rVV10": 0.81, "PBEsol": 0.81, "rev-vdW-DF2": 0.87, "RPBE": 1.0}, "layer 2": {"r²SCAN+rVV10": -0.31, "PBEsol": -0.27, "rev-vdW-DF2": -0.27, "RPBE": -0.28}, "layer 3": {"r²SCAN+rVV10": 0.29, "PBEsol": 0.31, "rev-vdW-DF2": 0.29, "RPBE": 0.28}}, "agreement_on_the_sign": {"layer 1": "all 4 methods agree", "layer 2": "all 4 methods agree", "layer 3": "all 4 methods agree"}, "first_layer's_change_of_the_surface_energy_J_per_m2": {"r²SCAN+rVV10": 1.55, "PBEsol": 1.57, "rev-vdW-DF2": 1.64, "RPBE": 1.82}, "first_layer's_binding_against_free_atoms_eV": {"r²SCAN+rVV10": 5.95, "PBEsol": 6.89, "rev-vdW-DF2": 6.47, "RPBE": 5.38}, "first_layer_buried_under_the_substrate's_top_layer_over_lying_on_it_eV": {"r²SCAN+rVV10": -1.22, "PBEsol": -1.27, "rev-vdW-DF2": -1.29, "RPBE": -1.34}, "free_atom's_unpaired_electrons": {"r²SCAN+rVV10": 5.0, "PBEsol": 5.0, "rev-vdW-DF2": 5.0, "RPBE": 5.0}, "bulk_metal_cohesive_energy_eV": {"r²SCAN+rVV10": 6.76, "PBEsol": 7.7, "rev-vdW-DF2": 7.34, "RPBE": 6.39}, "in_r²SCAN+rVV10": {"surface_cell_ang": [[2.9, 0.0], [0.0, 2.9]], "bulk_metal": "bcc, with a = 3.294 Å", "principal_strains_of_the_layers_percent": {"against its own bcc (100)": [-12.0, -12.0], "against fcc (100) at the same volume per atom": [-1.2, -1.2]}, "clean_slab": {"work_function_eV": 5.17}, "with 1 layer": {"neighbours_beneath_from_the_first_layer_up": ["4 Au at 2.86 Å, and straight above Au at a depth of 4.09 Å"], "bader_charges_from_the_first_layer_up_e": [0.55], "Hirshfeld_moments_from_the_first_layer_up_muB": [0.18], "top_layer's_d_band_centre_within_-10_to_8_eV_of_the_Fermi_level_eV": 0.51, "work_function_eV": 4.75, "atoms_ang": ["Au 0.000 0.000 2.000", "Au 1.450 1.450 4.050", "Au 0.000 0.000 6.099", "Au 1.450 1.450 8.154", "Au 0.000 0.000 10.208", "Au 1.450 1.450 12.264", "Au 0.000 0.000 14.316", "Au 1.450 1.450 16.372", "Au 0.000 0.000 18.474", "Nb 1.450 1.450 20.461"]}, "with 2 layers": {"neighbours_beneath_from_the_first_layer_up": ["4 Au at 2.89 Å, and straight above Au at a depth of 4.13 Å", "4 Nb at 3.00 Å, and straight above Au at a depth of 4.23 Å"], "bader_charges_from_the_first_layer_up_e": [0.62, -0.06], "Hirshfeld_moments_from_the_first_layer_up_muB": [0.0, 0.0], "top_layer's_d_band_centre_within_-10_to_8_eV_of_the_Fermi_level_eV": 0.81, "work_function_eV": 4.61, "atoms_ang": ["Au 0.000 0.000 2.000", "Au 1.450 1.450 4.050", "Au 0.000 0.000 6.101", "Au 1.450 1.450 8.155", "Au 0.000 0.000 10.209", "Au 1.450 1.450 12.265", "Au 0.000 0.000 14.314", "Au 1.450 1.450 16.378", "Au 0.000 0.000 18.480", "Nb 1.450 1.450 20.513", "Nb 2.900 2.900 22.708"]}, "with 3 layers": {"neighbours_beneath_from_the_first_layer_up": ["2 Au at 2.88 Å and 2 Au at 2.89 Å, and straight above Au at a depth of 4.14 Å", "2 Nb at 2.98 Å and 2 Nb at 3.16 Å", "2 Nb at 2.82 Å and 2 Nb at 3.15 Å"], "bader_charges_from_the_first_layer_up_e": [0.5, 0.2, -0.14], "Hirshfeld_moments_from_the_first_layer_up_muB": [0.0, 0.0, 0.0], "top_layer's_d_band_centre_within_-10_to_8_eV_of_the_Fermi_level_eV": 0.79, "work_function_eV": 4.57, "atoms_ang": ["Au 0.000 0.000 2.000", "Au 1.450 1.450 4.050", "Au -0.001 -0.003 6.101", "Au 1.448 1.443 8.157", "Au -0.002 -0.011 10.213", "Au 1.447 1.436 12.271", "Au -0.002 -0.017 14.321", "Au 1.449 1.430 16.388", "Au 0.008 -0.022 18.493", "Nb 1.470 1.428 20.523", "Nb 3.109 2.878 22.800", "Nb 4.896 4.328 24.951"]}, "with the buried layer": {"top_atoms_ang": ["Au 0.000 0.000 14.329", "Au 1.450 1.450 16.424", "Nb 0.000 0.000 18.427", "Au 1.450 1.450 20.390"]}}, "notes_on_the_results": {"doubts": ["The program questioned the state or energy of the free atom in PBEsol (fractionally_occupied_shell) and the free atom in rev-vdW-DF2 (fractionally_occupied_shell).", "With the stack of 2, a layer moved from r²SCAN+rVV10's structure by 0.4 Å in rev-vdW-DF2 and 0.5 Å in RPBE, so that energy is of another structure, which also affects any that is counted from it."]}, "run_times": ["r²SCAN+rVV10 relaxation of a bulk metal in the DFT code, 2 runs (1 atoms): 8 to 10 s each on 8 vCPUs (AMD EPYC).", "r²SCAN+rVV10 relaxation of a clean slab (9 atoms): 78 s on 16 vCPUs (AMD EPYC).", "r²SCAN+rVV10 relaxation of whole layers, with the search for lower states, in the DFT code, 8 runs (10 to 12 atoms): 184 to 869 s each on 8 vCPUs (AMD EPYC).", "r²SCAN+rVV10 relaxation of whole layers from a shifted start, with no symmetry, in the DFT code, 8 runs (10 to 12 atoms): 129 to 338 s each on 8 vCPUs (AMD EPYC).", "PBEsol relaxation of a bulk metal in the DFT code, 2 runs (1 atoms): 7 to 8 s each on 8 vCPUs (AMD EPYC).", "PBEsol relaxation of a clean slab (9 atoms): 11 s on 16 vCPUs (AMD EPYC).", "PBEsol relaxation of whole layers, with the search for lower states, in the DFT code, 4 runs (10 to 12 atoms): 114 to 257 s each on 8 vCPUs (AMD EPYC, Intel Xeon).", "PBEsol relaxation of whole layers from a shifted start, with no symmetry, in the DFT code, 4 runs (10 to 12 atoms): 79 to 186 s each on 8 vCPUs (AMD EPYC).", "rev-vdW-DF2 relaxation of a bulk metal in the DFT code, 2 runs (1 atoms): 7 to 9 s each on 8 vCPUs (AMD EPYC).", "rev-vdW-DF2 relaxation of a clean slab (9 atoms): 9 s on 16 vCPUs (AMD EPYC).", "rev-vdW-DF2 relaxation of whole layers, with the search for lower states, in the DFT code, 5 runs (10 to 12 atoms): 113 to 283 s each on 8 vCPUs (AMD EPYC).", "rev-vdW-DF2 relaxation of whole layers from a shifted start, with no symmetry, in the DFT code, 4 runs (10 to 12 atoms): 80 to 173 s each on 8 vCPUs (AMD EPYC).", "RPBE relaxation of a bulk metal in the DFT code, 2 runs (1 atoms): 7 to 8 s each on 8 vCPUs (AMD EPYC).", "RPBE relaxation of a clean slab (9 atoms): 8 s on 16 vCPUs (AMD EPYC).", "RPBE relaxation of whole layers, with the search for lower states, in the DFT code, 5 runs (10 to 12 atoms): 93 to 346 s each on 8 vCPUs (AMD EPYC).", "RPBE relaxation of whole layers from a shifted start, with no symmetry, in the DFT code, 4 runs (10 to 12 atoms): 71 to 220 s each on 8 vCPUs (AMD EPYC, Intel Xeon).", "r²SCAN+rVV10 single point of a clean slab, with the search for lower states, in the DFT code (9 atoms): 63 s on 16 vCPUs (AMD EPYC).", "r²SCAN+rVV10 states of a free atom in the DFT code (1 atoms): 89 s on 8 vCPUs (AMD EPYC).", "PBEsol single point of a clean slab, with the search for lower states, in the DFT code (9 atoms): 38 s on 16 vCPUs (AMD EPYC).", "PBEsol states of a free atom in the DFT code (1 atoms): 28 s on 8 vCPUs (AMD EPYC).", "rev-vdW-DF2 single point of a clean slab, with the search for lower states, in the DFT code (9 atoms): 39 s on 16 vCPUs (AMD EPYC).", "rev-vdW-DF2 states of a free atom in the DFT code (1 atoms): 267 s on 8 vCPUs (AMD EPYC).", "RPBE single point of a clean slab, with the search for lower states, in the DFT code (9 atoms): 40 s on 16 vCPUs (AMD EPYC).", "RPBE states of a free atom in the DFT code (1 atoms): 17 s on 8 vCPUs (AMD EPYC)."]}